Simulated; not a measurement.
{"formula": "Sc3O4I", "space_group": "Cmcm", "property": "effective masses", "method": {"name": "r²SCAN without spin–orbit coupling or phonons, as the bare bands' conductivity masses, averaged over each edge's carriers at 300 K", "program": "The DFT code and BoltzTraP2 26.3.1", "known_error": "In our tests against HSE06 with spin–orbit coupling, r²SCAN's mean masses were 8% off for the electrons of 12 semiconductors and 13% off for the holes of nine, which were mostly too light."}, "notes": ["A carrier's mass is the harmonic mean over directions.", "The distance to the next band is the least at one k-point, among the states within 0.1 eV of the edge.", "Spin–orbit coupling on its heavy atoms can change the masses markedly.", "Coordinates of k are in the reciprocal axes of the conventional cell.", "The remaining notes are on the crystal's structure and ground state.", "The gap in r²SCAN is typically 20 to 30% too narrow, by our tests.", "With spin–orbit coupling a gap in r²SCAN is usually too narrow, so it needn't be nearer the real one than the gap without."], "caution": "Some of these results are doubtful; see the notes after them.", "structure": {"cell": {"a": 3.894, "b": 11.125, "c": 10.825}, "sites": [["Sc", "4c", 0, 0.3895, 0.25], ["Sc", "8f", 0, 0.302, 0.6065], ["O", "4c", 0, 0.5763, 0.25], ["O", "4c", 0, 0.8224, 0.25], ["O", "8f", 0, 0.2734, 0.092], ["I", "4a", 0, 0, 0]], "relaxed_in": "r²SCAN", "starting_structure": "a guess, made by putting other elements into a structure that a learned potential had relaxed, and scaling its cell"}, "values": {"electron_mass_mₑ": 1.8, "electron_masses_by_direction_mₑ": {"along a": 1.0, "along c": 1.7, "along b": 9.8}, "electron_density_of_states_mass_mₑ": 2.3, "effective_density_of_conduction_states_at_300_K_per_cm3": 8.7e+19, "conduction_bottom_at": "Γ", "distance_to_the_next_conduction_band_eV": 0.04, "hole_mass_mₑ": 1.5, "hole_masses_by_direction_mₑ": {"along a": 0.94, "along b": 2.0, "along c": 2.5}, "hole_density_of_states_mass_mₑ": 4.0, "effective_density_of_valence_states_at_300_K_per_cm3": 2e+20, "valence_top_at": "Γ", "distance_to_the_next_valence_band_eV": 0.0}, "ground_state": {"method": "r²SCAN", "program": "dft", "energy_above_hull_meV_per_atom": 77, "magnetic_order": "none"}, "notes_on_the_results": {"notes": ["HSE06 puts the conduction bottom at zone-boundary point k = (0, 1, 0), so the electrons' masses may differ from these."]}, "run_times": {"this_property": ["r²SCAN single point with band energies, 5 runs (16 atoms, 48 k-points): from 16 s (bands at 248 k-points) to 26 s (bands at 320 k-points) on 16 vCPUs (Intel Xeon), summing to 1.8 min.", "BoltzTraP2, band interpolation and Boltzmann transport (16 atoms, 9 bands, 555 irreducible k-points): 13 s on 4 vCPUs (AMD EPYC).", "Together these used 29 vCPU-minutes."]}}